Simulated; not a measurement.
{"property": "segregation of a dopant, solute or vacancy to a planar fault", "host": "ZnTe", "host_structure": "zinc-blende", "fault": "intrinsic stacking fault on (1 1 1)", "guest": "In on a site of Zn, at a charge of +1", "series": ["Guests on sites of Zn at the intrinsic stacking fault on (1 1 1) in zinc-blende ZnTe"], "definition": "A segregation energy is that of the cell with the guest at a site, less that with it at the reference, 13.7 Å from the fault's middle. A negative one means that the fault binds the guest. The cell has a uniform background of opposite charge, and no free carriers. The record is for this charge alone, which needn't be the stable one. The fault is polar: in r²SCAN an electron's potential energy steps by −0.018 eV across it, as the height rises towards the cation face. So a positive guest lies 0.018 eV higher anywhere above the fault, until free carriers screen the step. Its energies are shifted to count from the crystal on the other side, with the repeated cell's own field taken out. Every method takes r²SCAN's step, so they agree more than they otherwise would.", "method": "r²SCAN, with plane waves and PAW, in a fixed periodic cell of 192 sites, in which the faults lie 28 Å apart and the guest 15.0 Å from its images. The learned potential PET-MAD, which knows no charge, relaxed 20 starts, with the guest or its neighbours pushed off each site. r²SCAN relaxed every atom, from each ideal site, shaken and without symmetry. The plane waves faded out smoothly about a cutoff of 360 eV, with Gaussian smearing of 0.01 eV, and energies are taken to zero width. The k-mesh was 2×2×1, shifted off Γ. The DFT code's search for lower electronic states ran on each final structure, and included magnetic ones. HSE06 and PBEsol repeated the main sites as single points on r²SCAN's structures, at 300 and 300 eV. The structures were scaled by 0.992 for PBEsol, which brings the pure host to that functional's own volume. There is no spin–orbit coupling, and no vibration or temperature. Neighbours are listed out to 3.23 Å, or to 1.22 times the nearest one's distance if that is more.", "known_errors": "No segregation energy has been checked against a measurement. Wider or longer cells moved ten guests' energies by 0.003 eV (3%) on average, and at most by 0.019. A search with about three times the starts, and harder shakes, changed one of 32 cases drawn at random by over 0.01 eV: an interstitial H, by 0.08. None of those guests had a lone pair.", "segregation_energy_on_the_site_nearest_the_fault's_middle_eV": {"r2SCAN": -0.012, "HSE06": -0.007, "PBEsol": -0.011}, "agreement": "A method is within 0.01 of zero, so the sign is unsure. They span 0.005, or 50% of their mean size.", "sites": [{"height_ang": 0.45, "segregation_energy_eV": {"r2SCAN": -0.012, "HSE06": -0.007, "PBEsol": -0.011}, "r2SCAN": {"without_the_guest": {"stacking": "hexagonal", "neighbours_ang": "4 Te at 2.652", "bader_charge_e": 0.61}, "neighbours_ang": "4 Te at 2.799", "move_off_the_site_ang": 0.0, "bader_charge_e": 0.85, "gap_on_a_mesh_that_misses_the_band_edges_eV": 1.86}}, {"height_ang": -3.1, "segregation_energy_eV": {"r2SCAN": -0.011, "HSE06": -0.007, "PBEsol": -0.012}, "r2SCAN": {"without_the_guest": {"stacking": "hexagonal", "neighbours_ang": "3 Te at 2.649, 1 Te at 2.656", "bader_charge_e": 0.61}, "neighbours_ang": "4 Te at 2.799", "move_off_the_site_ang": 0.0, "bader_charge_e": 0.85, "gap_on_a_mesh_that_misses_the_band_edges_eV": 1.92}}, {"height_ang": 3.99, "segregation_energy_eV": {"r2SCAN": 0.008}, "r2SCAN": {"without_the_guest": {"stacking": "cubic", "neighbours_ang": "4 Te at 2.648", "bader_charge_e": 0.61}, "neighbours_ang": "4 Te at 2.797", "move_off_the_site_ang": 0.0, "bader_charge_e": 0.85, "gap_on_a_mesh_that_misses_the_band_edges_eV": 1.87}}, {"height_ang": 11.05, "segregation_energy_eV": {"r2SCAN": 0.018}, "r2SCAN": {"without_the_guest": {"stacking": "cubic", "neighbours_ang": "4 Te at 2.648", "bader_charge_e": 0.61}, "neighbours_ang": "4 Te at 2.797", "move_off_the_site_ang": 0.01, "bader_charge_e": 0.84, "gap_on_a_mesh_that_misses_the_band_edges_eV": 1.88}}, {"height_ang": -13.7, "role": "the reference", "stands_at_eV": 0.0, "r2SCAN": {"without_the_guest": {"stacking": "cubic", "neighbours_ang": "4 Te at 2.648", "bader_charge_e": 0.61}, "neighbours_ang": "4 Te at 2.797", "move_off_the_site_ang": 0.01, "bader_charge_e": 0.84, "gap_on_a_mesh_that_misses_the_band_edges_eV": 1.89}}], "clean_fault_r2SCAN": {"energy_mJ_per_m2": 22.3, "expansion_along_the_normal_ang": 0.034, "volume_for_each_site_ang3": 28.61}, "perfect_crystal_r2SCAN": {"space_group": "F-43m (216)", "unstrained_cell_to_which_the_indices_refer": {"a_ang": 6.114, "b_ang": 6.114, "c_ang": 6.114, "alpha": 90.0, "beta": 90.0, "gamma": 90.0}, "bulk_modulus_at_fixed_shape_and_sites_GPa": 50, "unstrained_gap_eV": 1.8}, "structures_r2SCAN": {"about": "The atoms are those nearest the guest, in Å from it, with z along the fault's normal.", "cell_ang": [[12.97, -7.488, 0.0], [0.0, 14.977, 0.0], [0.0, 0.0, 28.275]], "at_a_height_of_0.45_ang": ["In 0.000 0.000 0.000", "Te -2.282 -1.318 -0.941", "Te 0.000 2.636 -0.940", "Te 2.282 -1.318 -0.940", "Te 0.001 0.001 2.801", "Zn -4.390 0.029 0.026", "Zn 4.391 0.029 0.027", "Zn 2.170 -3.817 0.027", "Zn 2.221 3.789 0.027", "Zn -2.171 -3.818 0.026", "Zn -2.221 3.788 0.027", "Zn -2.222 -1.283 3.583", "Zn 0.001 2.567 3.583", "Zn 2.224 -1.282 3.583", "Zn 0.000 2.513 -3.633", "Zn 2.176 -1.256 -3.633", "Zn -2.177 -1.257 -3.634", "Te 0.000 0.000 -4.443"], "at_the_reference": ["In 0.000 0.000 0.000", "Te 0.000 0.001 2.795", "Te 2.281 1.318 -0.940", "Te 0.000 -2.634 -0.940", "Te -2.281 1.318 -0.941", "Zn 4.389 -0.030 0.021", "Zn 2.221 -3.786 0.021", "Zn -4.389 -0.030 0.021", "Zn -2.222 -3.786 0.021", "Zn -2.168 3.817 0.020", "Zn 2.168 3.818 0.021", "Zn -2.224 -1.284 3.572", "Zn 2.223 -1.283 3.572", "Zn 0.000 2.569 3.572", "Zn 0.000 -2.504 -3.621", "Zn 2.170 1.253 -3.622", "Zn -2.169 1.253 -3.622"]}, "run_times": ["r²SCAN relaxation of the perfect crystal, in the DFT code (2 atoms): 9 s on 8 vCPUs (AMD EPYC).", "r²SCAN relaxation of a fault, with single points of it and of the perfect crystal, in the DFT code, 2 runs (16 to 28 atoms): 59 to 115 s each on 16 vCPUs (AMD EPYC).", "a search of a guest's sites and forms on the learned potential PET-MAD (192 atoms): 90 s on 16 vCPUs (AMD EPYC).", "r²SCAN runs of the wide cell without a guest, in the DFT code, 2 runs (192 atoms): 40 to 347 s each on 16 vCPUs (AMD EPYC, Intel Xeon).", "r²SCAN relaxation and single point of a guest at one site, in the DFT code, 5 runs (192 atoms): 510 to 1,621 s each on 16 vCPUs (AMD EPYC, Intel Xeon).", "HSE06 single points on r²SCAN's structures, in the DFT code (192 atoms): 2,152 s on 32 vCPUs (AMD EPYC).", "PBEsol search for the perfect crystal's volume, in the DFT code (2 atoms): 5 s on 8 vCPUs (AMD EPYC).", "PBEsol single points on r²SCAN's structures, in the DFT code, 3 runs (192 atoms): 278 to 312 s each on 16 vCPUs (AMD EPYC 9755, Intel Xeon 6975P-C)."]}